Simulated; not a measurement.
{"formula": "K2NaSbSe4", "space_group": "I-42m", "property": "band gap", "method": {"name": "HSE06, without phonons or spin–orbit coupling, but for the values that name the coupling", "program": "dft", "known_error": "In our tests on 150 semiconductors to which it gave 1 to 4 eV, HSE06 missed the measured gap by 0.3 eV on average, and was up to about 1 eV too narrow in ionic ones."}, "notes": ["The change that spin–orbit coupling makes to the gap is from HSE06 made self-consistent with it.", "In our tests on 16 gaps under 4 eV, HSE06 with the coupling was 0.2 eV narrower than measured on average, and it can be 1 eV narrower in an ionic crystal.", "Coordinates of k are in the reciprocal axes of the conventional cell."], "structure": {"cell": {"a": 7.982, "c": 7.302}, "sites": [["K", "4c", 0, 0.5, 0], ["Na", "2a", 0, 0, 0], ["Sb", "2b", 0, 0, 0.5], ["Se", "8i", 0.1773, 0.1773, 0.2946]], "relaxed_in": "r²SCAN+rVV10", "starting_structure": "a guess, made by putting other elements into another crystal's structure, and relaxing or resizing it with learned potentials"}, "values": {"band_gap_eV": 2.28, "gap_type": "direct", "valence_top_at": "zone-boundary point k = (1, 0, 0)", "conduction_bottom_at": "zone-boundary point k = (1, 0, 0)", "least_direct_gap_eV": 2.28, "band_gap_with_spin_orbit_eV": 2.22, "least_direct_gap_with_spin_orbit_eV": 2.22}, "ground_state": {"method": "r²SCAN+rVV10", "program": "dft", "energy_above_hull_meV_per_atom": 0, "band_gap_eV": 1.66, "band_gap_with_spin_orbit_eV": 1.61, "magnetic_order": "none"}, "run_times": {"this_property": ["HSE06 single point with band energies, 2 runs (8 atoms): 11 s (3×3×3 k-mesh, bands at 1 k-point) and 23 s (45 k-points, bands at 5 k-points) on 16 vCPUs (AMD EPYC).", "HSE06+SOC single point with band energies (8 atoms, 3×3×3 k-mesh, bands at 1 k-point): 54 s on 16 vCPUs (AMD EPYC).", "Together these used 23 vCPU-minutes."]}}